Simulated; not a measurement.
{"property": "segregation of a dopant, solute or vacancy to a planar fault", "host": "Ir", "host_structure": "fcc", "fault": "top of the slip by 1/6[1 1 -2] on (1 1 1)", "guest": "Sc on a site of Ir", "series": ["Guests on sites of Ir at the top of the slip by 1/6[1 1 -2] on (1 1 1) in fcc Ir"], "definition": "A segregation energy is that of the cell with the guest at a site, less that with it at the reference, 10.0 Å from the fault's middle. A negative one means that the fault binds the guest. The crystal has slipped by 0.58 of the vector, where its energy is highest, so a negative one lowers the barrier to slip.", "method": "r²SCAN, with plane waves and PAW, in a fixed periodic cell of 120 sites, in which the faults lie 22 Å apart and the guest 9.4 Å from its images. The learned potential PET-MAD, which knows no charge, relaxed 15 starts, with the guest or its neighbours pushed off each site. r²SCAN relaxed every atom, from each ideal site, keeping each start's symmetry, with each atomic plane's centre held sideways. The plane waves faded out smoothly about a cutoff of 570 eV, with Gaussian smearing of 0.2 eV, and energies are taken to zero width. It was relaxed on 4×4×1 k-points, and its energy is on 7×7×2. The DFT code's search for lower electronic states ran on each final structure, on the coarser mesh, and included magnetic ones. PBEsol and RPBE repeated the main sites as single points on r²SCAN's structures, at 330 and 330 eV. The structures were scaled by 0.996 for PBEsol and 1.011 for RPBE, which brings the pure host to that functional's own volume. There is no spin–orbit coupling, and no vibration or temperature. Neighbours are listed out to 3.32 Å, or to 1.22 times the nearest one's distance if that is more.", "known_errors": "These segregation energies haven't been checked against measurements. Wider or longer cells, or denser k-meshes, moved the energies of ten substitutional solutes in nonmagnetic elemental metals by 0.005 eV (5%) on average, and at most by 0.02. Larger cells weren't tried in compounds. A search with three times the starts and no symmetry changed one of 13 cases drawn at random, none of them an interstitial, by over 0.01 eV. That was Ni in TiN, by 0.06, which can leave its site in several directions. A metal's expansion is an estimate, corrected by the finer mesh's stress and a guessed stiffness, and can differ by 0.05 Å from its relaxed structure's.", "segregation_energy_on_the_site_nearest_the_fault's_middle_eV": {"r2SCAN": -0.179, "PBEsol": -0.173, "RPBE": -0.17}, "agreement": "The methods agree on the sign. They span 0.009, or 5% of their mean size.", "sites": [{"height_ang": -1.16, "segregation_energy_eV": {"r2SCAN": -0.179, "PBEsol": -0.173, "RPBE": -0.17}, "r2SCAN": {"without_the_guest": {"neighbours_ang": "2 Ir at 2.695, 3 Ir at 2.707, 6 Ir at 2.719, 1 Ir at 3.220", "bader_charge_e": -0.02}, "neighbours_ang": "2 Ir at 2.692, 2 Ir at 2.739, 2 Ir at 2.745, 2 Ir at 2.750, 2 Ir at 2.787, 1 Ir at 2.814, 1 Ir at 3.095, 1 Ir at 3.273", "move_off_the_site_ang": 0.11, "bader_charge_e": 1.61, "segregation_on_the_coarser_mesh_eV": -0.167}}, {"height_ang": -3.37, "segregation_energy_eV": {"r2SCAN": -0.151, "PBEsol": -0.126, "RPBE": -0.124}, "r2SCAN": {"without_the_guest": {"neighbours_ang": "3 Ir at 2.707, 9 Ir at 2.718", "bader_charge_e": 0.02}, "neighbours_ang": "2 Ir at 2.710, 7 Ir at 2.726, 2 Ir at 2.765, 1 Ir at 2.772", "move_off_the_site_ang": 0.04, "bader_charge_e": 1.6, "segregation_on_the_coarser_mesh_eV": -0.147}}, {"height_ang": -5.58, "segregation_energy_eV": {"r2SCAN": 0.072}, "r2SCAN": {"without_the_guest": {"neighbours_ang": "12 Ir at 2.718", "bader_charge_e": 0.0}, "neighbours_ang": "6 Ir at 2.726, 3 Ir at 2.738, 3 Ir at 2.744", "move_off_the_site_ang": 0.01, "bader_charge_e": 1.6, "segregation_on_the_coarser_mesh_eV": 0.073}}, {"height_ang": -7.8, "segregation_energy_eV": {"r2SCAN": 0.022}, "r2SCAN": {"without_the_guest": {"neighbours_ang": "12 Ir at 2.719", "bader_charge_e": 0.0}, "neighbours_ang": "6 Ir at 2.727, 6 Ir at 2.742", "move_off_the_site_ang": 0.0, "bader_charge_e": 1.6, "segregation_on_the_coarser_mesh_eV": 0.028}}, {"height_ang": -10.02, "role": "the reference", "stands_at_eV": 0.0, "r2SCAN": {"without_the_guest": {"neighbours_ang": "12 Ir at 2.719", "bader_charge_e": 0.0}, "neighbours_ang": "6 Ir at 2.727, 6 Ir at 2.741", "move_off_the_site_ang": 0.0, "bader_charge_e": 1.6}}], "change_in_the_fault's_energy_for_each_percent_of_those_sites_mJ_per_m2": {"about": "It's an estimate for dilute guests spread at random, with no segregation. One part sums the energies on the 6 atomic planes of Ir nearest the fault, and is uncertain by about 3.3, from the reference alone. The other is from the fault's own stress, as each per cent changes the lattice by +0.069%, taken as alike along all axes.", "r2SCAN": -13.0, "its_parts": {"from_the_sites": -12.9, "from_the_lattice": -0.1}}, "relaxation_volume_at_the_reference_from_the_cell's_pressure_r2SCAN_ang3": 3.0, "clean_fault_r2SCAN": {"energy_mJ_per_m2": 730, "expansion_along_the_normal_ang": 0.07, "volume_for_each_site_ang3": 14.26}, "perfect_crystal_r2SCAN": {"space_group": "Fm-3m (225)", "unstrained_cell_to_which_the_indices_refer": {"a_ang": 3.845, "b_ang": 3.845, "c_ang": 3.845, "alpha": 90.0, "beta": 90.0, "gamma": 90.0}, "bulk_modulus_at_fixed_shape_and_sites_GPa": 377}, "structures_r2SCAN": {"about": "The atoms are those nearest the guest, in Å from it, with z along the fault's normal.", "cell_ang": [[8.157, -4.709, 0.0], [0.0, 9.419, 0.0], [-0.571, 1.24, 22.269]], "at_a_height_of_-1.16_ang": ["Sc 0.000 0.000 0.000", "Ir -0.596 1.302 2.279", "Ir 0.829 -1.167 2.280", "Ir 1.356 -2.377 -0.104", "Ir -1.381 2.363 -0.105", "Ir 2.741 -0.001 -0.126", "Ir 1.370 2.375 -0.125", "Ir -1.367 -2.381 -0.133", "Ir -2.746 0.008 -0.135", "Ir -0.004 1.567 -2.305", "Ir 1.354 -0.785 -2.306", "Ir -1.366 -0.788 -2.331", "Ir -1.912 -1.103 2.170", "Ir 2.107 1.217 2.189", "Ir 2.704 1.562 -2.311", "Ir 0.002 -3.129 -2.308", "Ir -2.709 1.566 -2.309", "Ir -0.574 -3.465 2.206", "Ir -3.288 1.236 2.207", "Ir 3.500 -1.106 2.208", "Ir 0.793 3.585 2.208", "Ir -0.573 -0.331 4.411", "Ir 2.141 -3.477 2.216", "Ir -1.941 3.592 2.217", "Ir 4.072 -2.353 -0.116", "Ir -0.002 4.703 -0.116", "Ir -1.358 3.922 -2.320", "Ir 2.716 -3.138 -2.320", "Ir 4.075 -0.791 -2.324", "Ir -2.724 -3.139 -2.322"], "at_the_reference": ["Sc 0.000 0.000 0.000", "Ir 1.363 2.361 -0.001", "Ir 2.726 0.000 -0.001", "Ir -1.364 -2.361 0.000", "Ir -2.727 0.000 -0.001", "Ir 1.364 -2.363 0.001", "Ir -1.365 2.362 -0.001", "Ir -0.001 -1.581 2.238", "Ir 1.368 -0.789 -2.240", "Ir -1.369 0.789 2.240", "Ir 0.000 1.580 -2.240", "Ir 1.369 0.791 2.240", "Ir -1.369 -0.791 -2.240", "Ir 2.710 -1.565 2.212", "Ir 2.711 1.565 -2.213", "Ir -2.711 -1.565 2.212", "Ir 0.000 -3.130 -2.212", "Ir -2.710 1.564 -2.213", "Ir -0.001 3.130 2.211", "Ir 4.078 2.355 0.000", "Ir 0.000 4.709 -0.001", "Ir 4.078 -2.354 0.000", "Ir 2.721 3.138 2.222", "Ir -4.079 0.788 2.221", "Ir 1.359 0.784 -4.442", "Ir 4.078 -0.788 -2.223", "Ir 1.357 -3.927 2.221", "Ir -2.723 3.138 2.221", "Ir -2.722 -3.138 -2.223", "Ir -1.358 3.926 -2.223"]}, "run_times": ["r²SCAN relaxation of the perfect crystal, in the DFT code (1 atoms): 14 s on 8 vCPUs (AMD EPYC).", "r²SCAN single points of the perfect crystal, in the DFT code (10 atoms): 239 s on 8 vCPUs (AMD EPYC).", "r²SCAN relaxations and single points along a slip, in the DFT code, 2 runs (10 atoms): 245 to 1,993 s each on 16 vCPUs (AMD EPYC).", "a search of a guest's sites and forms on the learned potential PET-MAD (120 atoms): 39 s on 16 vCPUs (Intel Xeon).", "r²SCAN runs of the wide cell without a guest, in the DFT code, 2 runs (120 atoms): 253 to 1,418 s each on 16 vCPUs (AMD EPYC).", "r²SCAN relaxation and single point of a guest at one site, in the DFT code, 5 runs (120 atoms): 1,036 to 3,497 s each on 32 vCPUs (AMD EPYC, Intel Xeon).", "PBEsol search for the perfect crystal's volume, in the DFT code (1 atoms): 5 s on 8 vCPUs (AMD EPYC).", "PBEsol single points on r²SCAN's structures, in the DFT code, 3 runs (120 atoms): 1,573 to 2,770 s each on 16 vCPUs (Intel Xeon).", "RPBE search for the perfect crystal's volume, in the DFT code (1 atoms): 4 s on 8 vCPUs (AMD EPYC).", "RPBE single points on r²SCAN's structures, in the DFT code, 3 runs (120 atoms): 609 to 2,531 s each on 16 vCPUs (AMD EPYC, Intel Xeon)."]}